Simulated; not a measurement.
{"material": "P4/mmm NbIr(110) on P2₁/m HfSe₃(001)", "family": "metals on semiconductors and insulators", "design": {"substrate": "HfSe3", "film": "NbIr", "fit": 1}, "method": "One abrupt interface between two stoichiometric slabs in vacuum, at 0 K, with the film strained to the substrate. Indices are on the axes of each space group's standard setting. Each crystal was relaxed beforehand in r²SCAN+rVV10 in VASP. The learned potential PET-MAD ranked its faces and endings, and with D3 chose the arrangement, and but for magnetic metals and some other magnets set the film's thinning and inner displacements and each slab's far face, which DFT holds as they are. r²SCAN+rVV10 in our DFT code (PAW, 480 eV, dipole correction) relaxed up to 6 Å on each side of the interface, and the same atoms of each slab alone, for up to three pairs of endings. The values are those of the pair with the highest work of separation less the cost of its two cuts, which is the potential's less what the bare slabs gain in DFT. Band edges are those of the unstrained bulk crystals in HSE06, plus any spin–orbit shift from r²SCAN in VASP, lined up by the atoms' potentials in each slab's middle, and followed to the interface along any field there.", "check_against_measurements": {"summary": "The barriers were compared with published measurements on 249 pairs, whatever face was measured and with a pair's two barriers related by its measured gap, and were 0.45 eV off for electrons and 0.53 for holes (root mean square), with the largest misses on wide gaps. Their differences between two substrates under one metal beat predicting none, though for electrons only narrowly without the gaps of over 5 eV, but those between two metals on one substrate didn't: they were 0.44 eV off against 0.38, though 70% of those measured at 0.2 eV or more had the right sign. The works were compared with those of 62 pairs, mostly from liquid drops on ceramics or glass and then raised by 28% (the median by which the solid metals' calculated surface energies exceed their liquids' measured surface tensions), and were 0.76 J/m² too high on average, most of all on nitrides, SiC and diamond, and their differences were worse than predicting none (1.04 against 0.54 J/m²). The dipole is unchecked. Where two metals' barriers were calculated to differ by 0.65 eV or more, the measured difference was typically a third of that, so a ranking of metals is the calculation's, and may not hold in real contacts. The 25 electron barriers that were calculated at 0.6 eV or less, with 1.5 eV or more for holes, were 0.5 eV too low on average. About a fifth of the library was added after this comparison: most of its magnets, ordered alloys and semimetals, every crystal of over 24 atoms, and those with Pr, Nd or a noble gas. Eleven electron barriers with those metals, seven of them Cr's, were then 0.77 eV off, or 0.43 without Cr on BN, which was 2.2 eV too low. Three more were stopped unfinished.", "properties": {"electron barrier": {"bar": "missed, with an error in a change of substrate of 0.63 eV, against a bar of 0.40 and 1.31 for predicting no change", "least_change_taken_as_resolved": "0.65 eV"}, "hole barrier": {"bar": "missed, with an error in a change of substrate of 0.80 eV, against a bar of 0.40 and 1.71 for predicting no change", "least_change_taken_as_resolved": "0.8 eV"}}, "failed": {"a barrier's change between two metals on one substrate": "an error of 0.44 eV, against a bar of 0.40 and 0.38 for predicting no change", "work of separation": "an error in a change of 1.04 J/m², against a bar of 0.45 and 0.54 for predicting no change"}}, "known_limit": "Against measurements of liquid metals on crystals with a gap, this method's works of separation did worse than predicting no change. They are those of ideal, clean faces, and can be many times the measured ones, above all on diamond, SiC and nitrides.", "warnings": ["Nothing tests how far the two crystals would react in time, or whether this interface could be grown. Other faces, endings or oxygen contents can give very different values."], "caution": "Some of these results are doubtful; see the notes after them.", "substrate": {"formula": "HfSe3", "space_group": "P2_1/m", "lattice_lengths_A": [5.377, 3.723, 9.495], "face": "(001)", "cells_in_the_ending": 1, "outer_planes_before_relaxing": "Se₂, Hf at 1.6 Å, Se at 2.6 Å", "on_the_relaxed_bare_face": "each element's outermost atom lies at a depth of 0.0 Å for Se and 1.6 Å for Hf", "hse06_gap_eV": 0.83, "r2scan_rvv10_gap_without_spin_orbit_coupling_eV": 0.45, "spin_orbit_coupling_included": true, "bare_ionisation_energy_eV": 5.63, "bare_electron_affinity_eV": 4.8}, "film": {"formula": "NbIr", "space_group": "P4/mmm", "lattice_lengths_A": [2.853, 2.853, 3.857], "face": "(110)", "cells_in_the_ending": 1, "outer_planes_before_relaxing": "NbIr, NbIr at 2.0 Å", "on_the_relaxed_bare_face": "each element's outermost atom lies at a depth of 0.0 Å for Nb and 0.2 Å for Ir", "note": "The lattice lengths are the unstrained crystal's, and the bare levels the strained film's.", "bare_work_function_eV": 4.52}, "fit": "4 cells of NbIr(110) on 3 of HfSe₃(001), with [001] along [010], in 60.1 Å² and 120 atoms; the film is strained by −0.1% and −3.5% in the plane and +1.7% along its normal", "values": {"electron_barrier_eV": -0.0, "hole_barrier_eV": 0.83, "work_of_separation_J_per_m2": 2.45, "shortest_distance_across_A": 2.42, "interface_dipole_eV": -0.28}, "standard_errors": {"electron_barrier_eV": 0.2, "hole_barrier_eV": 0.2, "interface_dipole_eV": 0.2}, "definitions": {"electron_barrier_eV": "The substrate's conduction edge less the Fermi level.", "hole_barrier_eV": "The Fermi level less the substrate's valence edge.", "work_of_separation_J_per_m2": "The energy to part the interface into two relaxed slabs, with the film still strained.", "shortest_distance_across_A": "The shortest distance between an atom of the substrate and one of the film.", "interface_dipole_eV": "How far joining raises the film's levels against the substrate's, from where a common vacuum level puts them.", "standard_errors": "Rough allowances for tied endings, a field in a slab, charge in r²SCAN's bands or a semimetal's gap on the k-mesh. They aren't statistical, and leave out the method's own error."}, "search": ["the learned potential PET-MAD, with D3's dispersion, relaxed 32 placings, and has a work of separation of 2.63 J/m² for this one", "HfSe₃ ends, before relaxing and in one cell of its face, in Se₂, Hf at 1.6 Å, Se at 2.6 Å", "NbIr ends, before relaxing and in one cell of its face, in NbIr, NbIr at 2.0 Å", "NbIr's (110) is (100) on the fcc-like axes that are often used for it"], "other_endings": [], "bonding": "shortest distance across 2.42 Å (Ir–Se, the film's atom first); contacts within 1.17 times their covalent radii and 0.7 Å of both atoms' shortest: Ir–Se 5.0 per nm² at 2.42–2.50 Å, Nb–Se 16.7 per nm² at 2.61–3.20 Å", "structure": {"cell_A": [[3.723, 0.0, 0.0], [0.0, 16.13, 0.0], [0.0, 0.0, 51.2]], "symbols": "Se Se Hf Se Se Hf Se Se Se Se Hf Se Se Hf Se Se Se Se Hf Se Se Hf Se Se Se Se Hf Se Se Hf Se Se Se Se Hf Se Se Hf Se Se Se Se Hf Se Se Hf Se Se Se Se Hf Se Se Hf Se Se Se Se Hf Se Se Hf Se Se Se Se Hf Se Se Hf Se Se Nb Ir Nb Ir Nb Ir Nb Ir Nb Ir Nb Ir Nb Ir Nb Ir Nb Ir Nb Ir Nb Ir Nb Ir Nb Ir Nb Ir Nb Ir Nb Ir Nb Ir Nb Ir Nb Ir Nb Ir Nb Ir Nb Ir Nb Ir Nb Ir", "substrate_atoms": 72, "positions_from_the_learned_potential_A": [[0.93, 5.16, 6.59], [0.92, 2.14, 6.61], [2.79, 0.96, 8.22], [2.79, 3.65, 9.2], [0.93, 0.96, 10.18], [0.93, 3.65, 11.17], [2.79, 2.45, 12.77], [2.79, 4.82, 12.8], [0.93, 1.01, 16.01], [0.93, 3.38, 16.04], [2.79, 2.18, 17.64], [2.79, 4.88, 18.62], [0.93, 2.18, 19.61], [0.93, 4.88, 20.59], [2.79, 3.68, 22.18], [2.79, 0.67, 22.22], [0.93, 2.24, 25.43], [0.93, 4.61, 25.46], [2.79, 3.42, 27.06], [2.73, 0.75, 28.09], [0.95, 3.45, 29.15], [0.82, 0.76, 30.03], [1.15, 4.89, 32.34], [3.59, 1.99, 32.33], [0.93, 10.54, 6.59], [0.92, 7.52, 6.61], [2.79, 6.34, 8.22], [2.79, 9.03, 9.2], [0.93, 6.33, 10.18], [0.93, 9.02, 11.17], [2.79, 7.83, 12.77], [2.79, 10.19, 12.8], [0.93, 6.39, 16.01], [0.93, 8.75, 16.04], [2.79, 7.56, 17.64], [2.79, 10.25, 18.62], [0.93, 7.56, 19.61], [0.93, 10.25, 20.59], [2.79, 9.06, 22.18], [2.79, 6.05, 22.22], [0.93, 7.62, 25.43], [0.93, 9.99, 25.46], [2.79, 8.79, 27.06], [2.85, 6.11, 28.03], [0.95, 8.85, 29.0], [1.01, 6.21, 29.95], [2.81, 10.49, 31.57], [2.89, 7.38, 31.38], [0.93, 15.92, 6.59], [0.92, 12.9, 6.61], [2.79, 11.71, 8.22], [2.79, 14.4, 9.2], [0.93, 11.71, 10.18], [0.93, 14.4, 11.17], [2.79, 13.2, 12.77], [2.79, 15.57, 12.8], [0.93, 11.77, 16.01], [0.93, 14.13, 16.04], [2.79, 12.94, 17.64], [2.79, 15.63, 18.62], [0.93, 12.94, 19.61], [0.93, 15.63, 20.59], [2.79, 14.44, 22.18], [2.79, 11.42, 22.22], [0.93, 13.0, 25.43], [0.93, 15.36, 25.46], [2.79, 14.17, 27.06], [2.8, 11.48, 28.03], [0.91, 14.14, 29.01], [0.95, 11.55, 29.97], [2.66, 15.47, 31.35], [0.97, 12.99, 32.32], [2.94, 14.1, 44.61], [1.08, 16.12, 44.45], [2.94, 16.12, 42.48], [1.08, 14.11, 42.48], [2.94, 14.11, 40.42], [1.08, 16.12, 40.42], [2.95, 16.09, 38.38], [1.07, 14.08, 38.34], [2.9, 14.05, 36.24], [1.11, 16.1, 36.29], [2.91, 16.12, 33.89], [0.99, 14.23, 34.38], [2.94, 10.07, 44.61], [1.08, 12.09, 44.45], [2.94, 12.09, 42.48], [1.08, 10.07, 42.48], [2.94, 10.08, 40.42], [1.08, 12.09, 40.42], [2.93, 12.08, 38.37], [1.07, 10.09, 38.34], [2.92, 10.05, 36.25], [1.06, 12.09, 36.21], [2.84, 11.9, 33.83], [1.04, 9.93, 34.39], [2.94, 6.04, 44.61], [1.08, 8.06, 44.45], [2.94, 8.06, 42.48], [1.08, 6.04, 42.48], [2.94, 6.04, 40.42], [1.08, 8.06, 40.42], [2.94, 8.06, 38.38], [1.08, 6.03, 38.36], [2.94, 6.0, 36.29], [1.08, 8.04, 36.34], [2.92, 8.01, 33.89], [1.07, 6.18, 34.4], [2.94, 2.01, 44.61], [1.08, 4.02, 44.45], [2.94, 4.03, 42.48], [1.08, 2.01, 42.48], [2.94, 2.01, 40.42], [1.08, 4.03, 40.42], [2.95, 4.02, 38.39], [1.09, 2.0, 38.37], [2.97, 1.98, 36.33], [1.09, 4.03, 36.27], [3.01, 3.95, 33.97], [1.08, 1.98, 34.48]], "relaxed_positions_A": [[0.93, 5.16, 6.59], [0.92, 2.14, 6.61], [2.79, 0.96, 8.22], [2.79, 3.65, 9.2], [0.93, 0.96, 10.18], [0.93, 3.65, 11.17], [2.79, 2.45, 12.77], [2.79, 4.82, 12.8], [0.93, 1.01, 16.01], [0.93, 3.38, 16.04], [2.79, 2.18, 17.64], [2.79, 4.88, 18.62], [0.93, 2.18, 19.61], [0.93, 4.88, 20.59], [2.79, 3.68, 22.18], [2.79, 0.67, 22.22], [0.93, 2.24, 25.43], [0.93, 4.61, 25.46], [2.79, 3.42, 27.06], [2.75, 0.74, 28.09], [0.96, 3.42, 29.15], [0.85, 0.7, 30.06], [1.14, 4.87, 32.36], [3.54, 2.01, 32.29], [0.93, 10.54, 6.59], [0.92, 7.52, 6.61], [2.79, 6.34, 8.22], [2.79, 9.03, 9.2], [0.93, 6.33, 10.18], [0.93, 9.02, 11.17], [2.79, 7.83, 12.77], [2.79, 10.19, 12.8], [0.93, 6.39, 16.01], [0.93, 8.75, 16.04], [2.79, 7.56, 17.64], [2.79, 10.25, 18.62], [0.93, 7.56, 19.61], [0.93, 10.25, 20.59], [2.79, 9.06, 22.18], [2.79, 6.05, 22.22], [0.93, 7.62, 25.43], [0.93, 9.99, 25.46], [2.79, 8.79, 27.06], [2.84, 6.09, 28.0], [0.95, 8.82, 29.0], [1.0, 6.17, 29.94], [2.81, 10.41, 31.6], [2.87, 7.27, 31.37], [0.93, 15.92, 6.59], [0.92, 12.9, 6.61], [2.79, 11.71, 8.22], [2.79, 14.4, 9.2], [0.93, 11.71, 10.18], [0.93, 14.4, 11.17], [2.79, 13.2, 12.77], [2.79, 15.57, 12.8], [0.93, 11.77, 16.01], [0.93, 14.13, 16.04], [2.79, 12.94, 17.64], [2.79, 15.63, 18.62], [0.93, 12.94, 19.61], [0.93, 15.63, 20.59], [2.79, 14.44, 22.18], [2.79, 11.42, 22.22], [0.93, 13.0, 25.43], [0.93, 15.36, 25.46], [2.79, 14.17, 27.06], [2.8, 11.48, 28.04], [0.91, 14.13, 29.01], [0.94, 11.45, 29.99], [2.66, 15.42, 31.37], [0.98, 12.96, 32.35], [2.92, 14.13, 44.61], [1.06, 16.15, 44.46], [2.92, 16.15, 42.48], [1.06, 14.13, 42.49], [2.92, 14.13, 40.43], [1.06, 16.15, 40.43], [2.92, 16.14, 38.38], [1.05, 14.12, 38.35], [2.9, 14.07, 36.2], [1.08, 16.13, 36.32], [2.89, 16.18, 33.9], [1.0, 14.24, 34.4], [2.92, 10.1, 44.61], [1.06, 12.11, 44.46], [2.92, 12.12, 42.48], [1.06, 10.1, 42.49], [2.92, 10.1, 40.43], [1.06, 12.12, 40.43], [2.91, 12.12, 38.38], [1.05, 10.11, 38.37], [2.91, 10.09, 36.3], [1.05, 12.11, 36.27], [2.86, 11.92, 33.89], [1.03, 9.96, 34.43], [2.92, 6.06, 44.61], [1.06, 8.08, 44.46], [2.92, 8.08, 42.48], [1.06, 6.07, 42.49], [2.92, 6.07, 40.43], [1.06, 8.08, 40.43], [2.92, 8.08, 38.38], [1.06, 6.06, 38.36], [2.93, 6.04, 36.23], [1.05, 8.06, 36.34], [2.91, 8.13, 33.85], [1.07, 6.22, 34.38], [2.92, 2.03, 44.61], [1.06, 4.05, 44.46], [2.92, 4.05, 42.48], [1.06, 2.03, 42.49], [2.92, 2.04, 40.43], [1.06, 4.05, 40.43], [2.93, 4.06, 38.38], [1.07, 2.04, 38.38], [2.95, 2.02, 36.32], [1.08, 4.05, 36.29], [2.99, 3.98, 33.97], [1.05, 1.98, 34.47]], "largest_force_eV_per_A": 0.041}, "notes_on_the_results": {"warnings": ["The Fermi level has reached r²SCAN's own conduction band, whose carriers hold it back, so the barriers are less sure. The edges are read just behind the relaxed atoms.", "A negative barrier's size isn't reliable, since the edges were corrected after the charge had settled, and the k-mesh misses the band's extremum. It means that there is little or no barrier, and that the other is about the gap.", "The joined cell has rearranged, moving an atom of Se in HfSe₃ by 2.2 Å, and another search could end elsewhere.", "The crystals have begun to react or mix, and the values include that. These atoms have lost at least half of their shortest bonds to their own crystal, and are bonded to the other: 2 Se of HfSe₃ (from Se to Ir) and 2 Se of HfSe₃ (from Se to Nb)."]}, "run_times": ["structure search with the learned potential PET-MAD and D3 (120 atoms): 233 s on 16 vCPUs (AMD EPYC).", "r²SCAN+rVV10 potentials and edges of a bulk crystal in our DFT code (8 atoms): 6 s on 16 vCPUs (AMD EPYC).", "HSE06 band edges of a bulk crystal in our DFT code (8 atoms): 15 s on 16 vCPUs (AMD EPYC).", "r²SCAN+rVV10 relaxation of a slab in our DFT code, 4 runs (48 to 120 atoms): 131 to 1,237 s each on 16 vCPUs (AMD EPYC, Intel Xeon).", "r²SCAN+rVV10 single point of a slab in our DFT code, 3 runs (48 to 120 atoms): 64 to 803 s each on 16 vCPUs (AMD EPYC, Intel Xeon)."]}